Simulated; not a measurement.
{"title": "Ordered monolayers of R–COOH (R = 11-aminoundecyl) on bare Cu(100)", "method": "Plane-wave PAW DFT in VASP 6.6.1, at 0 K with no vibrations. rev-vdW-DF2 relaxed the structures, and r²SCAN+rVV10, optB88-vdW and BEEF-vdW are single points on those. The three vdW-DFs use VASP's recommended PAW datasets at 500 eV, and r²SCAN+rVV10 harder ones at 600 eV. The single points have real-space projectors, a dipole correction and on a metal a finer mesh of k-points than the relaxations. Smearing is Gaussian, of 0.15 eV on a metal and otherwise 0.03, and energies are extrapolated to none. At each density, rigid molecules with extended chains were packed from random starts, the learned potential PET-MAD-S with D3 relaxed and varied the best of those, and DFT relaxed the lowest few. The free molecule is the lowest of up to four conformers, with its chain extended.", "known_errors": "This kind of calculation missed our marks against measured monolayers, each of which was compared at its measured density, or else at the one with the lowest energy per molecule. For 33 layers the change of work function was off by 0.5 to 0.6 eV (69 to 87%, by the functional), mostly too negative, which is about as poor as guessing one value. Only 8 of those were measured from a clean face, and there rev-vdW-DF2 was off by 0.4 eV (56%). The tilts of 22 were off by 23° (109%), mostly too large. The thicknesses of 13 were off by 18%, and the densities of 18 by 19%, both mostly too small. The energies are unchecked. A second, harder search of 55 random layers found a packing over 0.1 eV lower for 3 of them, by up to 0.3 eV (16%). It moved their changes of work function, which depend strongly on the packing, by about 0.14 eV (12%) on average, and by up to 1.6 eV. Finer k-points moved 16 layers' energies by at most 0.02 eV (0.3% on average). The layer is a perfect crystal with at most three molecules in its cell, on a flat face. So small a cell can space the heads unevenly, which overstates a layer's crowding. A real layer has disordered chains, domains and pinholes, and may rebuild the face, as thiolates do on Cu, Ag and Au by binding adatoms. The search started from the stated form of the head, with acidic protons free to move, so another form may be lower. No barrier to forming the layer, or to its falling apart, was calculated. The energies leave out the entropy that a gas loses on binding, and any solvent, so they don't by themselves say which density forms. ", "face": {"name": "bare Cu(100)", "made": "The slab was cut from the bulk crystal, with 4 atomic layers. The lowest 2 are held at the bulk's places. It keeps the lattice constants of r²SCAN+rVV10, and was relaxed again in each layer's own cell."}, "molecule": {"formula": "C₁₂H₂₅NO₂", "smiles": "OC(=O)CCCCCCCCCCCN", "R": "11-aminoundecyl"}, "equation": "R–COOH → RCOO* + ½ H₂", "notation": "* marks what is on the face, and a negative energy is downhill from the clean face and the gas. A tilt is from the face's normal, and the thickness runs from the clean face's highest atom to each molecule's highest, both other than H, and is averaged over the cell's molecules. The change of work function is that of the vacuum level over the face, against that under the slab.", "layers": [{"molecules_per_nm²": 5.26, "area_per_molecule_Å²": 19.0, "molecules_in_the_cell": 2, "k_points": "6×9", "energy_of_the_equation_per_molecule_eV": {"rev-vdW-DF2": -1.91, "r²SCAN+rVV10": -2.22, "optB88-vdW": -2.44, "BEEF-vdW": -1.31}, "energy_per_area_in_rev-vdW-DF2_eV_per_nm²": -10.0, "change_of_work_function_eV": {"rev-vdW-DF2": -1.78, "r²SCAN+rVV10": -1.82, "optB88-vdW": -1.72, "BEEF-vdW": -1.55}, "work_function_of_the_clean_slab_eV": {"rev-vdW-DF2": 4.82, "r²SCAN+rVV10": 4.66, "optB88-vdW": 4.85, "BEEF-vdW": 4.74}, "tilt_of_each_tail_degrees": [28, 31], "thickness_Å": 15.6, "gauche_bonds_within_the_cell's_tails": 0, "each_molecule's_bonds_to_the_face_Å": ["O–Cu 2.03, O–Cu 2.04, O–Cu 2.10", "O–Cu 1.97, O–Cu 1.99"], "packings_relaxed_with_the_potential": 78, "DFT's_other_packings_above_it_eV_per_molecule": [0.0, 0.05]}, {"molecules_per_nm²": 4.51, "area_per_molecule_Å²": 22.2, "molecules_in_the_cell": 2, "k_points": "5×7", "energy_of_the_equation_per_molecule_eV": {"rev-vdW-DF2": -1.88, "r²SCAN+rVV10": -2.14, "optB88-vdW": -2.38, "BEEF-vdW": -1.55}, "energy_per_area_in_rev-vdW-DF2_eV_per_nm²": -8.5, "change_of_work_function_eV": {"rev-vdW-DF2": -1.57, "r²SCAN+rVV10": -1.62, "optB88-vdW": -1.51, "BEEF-vdW": -1.35}, "work_function_of_the_clean_slab_eV": {"rev-vdW-DF2": 4.81, "r²SCAN+rVV10": 4.65, "optB88-vdW": 4.85, "BEEF-vdW": 4.73}, "tilt_of_each_tail_degrees": [34, 35], "thickness_Å": 15.1, "gauche_bonds_within_the_cell's_tails": 0, "each_molecule's_bonds_to_the_face_Å": ["O–Cu 2.02, O–Cu 2.06, O–Cu 2.11", "O–Cu 1.97, O–Cu 1.98"], "packings_relaxed_with_the_potential": 80, "DFT's_other_packings_above_it_eV_per_molecule": [0.05, 0.05]}, {"molecules_per_nm²": 3.94, "area_per_molecule_Å²": 25.4, "molecules_in_the_cell": 1, "k_points": "8×9", "energy_of_the_equation_per_molecule_eV": {"rev-vdW-DF2": -1.88, "r²SCAN+rVV10": -2.21, "optB88-vdW": -2.39, "BEEF-vdW": -1.33}, "energy_per_area_in_rev-vdW-DF2_eV_per_nm²": -7.4, "change_of_work_function_eV": {"rev-vdW-DF2": -0.55, "r²SCAN+rVV10": -0.6, "optB88-vdW": -0.52, "BEEF-vdW": -0.38}, "work_function_of_the_clean_slab_eV": {"rev-vdW-DF2": 4.82, "r²SCAN+rVV10": 4.66, "optB88-vdW": 4.84, "BEEF-vdW": 4.73}, "tilt_of_each_tail_degrees": [48], "thickness_Å": 12.5, "gauche_bonds_within_the_cell's_tails": 0, "each_molecule's_bonds_to_the_face_Å": ["O–Cu 2.04, O–Cu 2.05, O–Cu 2.11"], "packings_relaxed_with_the_potential": 80, "DFT's_other_packings_above_it_eV_per_molecule": [0.0, 0.0]}], "between_the_densities": {"molecules_per_nm²_with_the_lowest_energy_per_molecule": {"rev-vdW-DF2": 5.26, "r²SCAN+rVV10": 5.26, "optB88-vdW": 5.26, "BEEF-vdW": 4.51}, "one_density_is_within_0.05_eV_of_the_lowest_in_every_method": false, "energy_of_each_added_molecule_eV": {"from 3.94 to 4.51 per nm²": {"rev-vdW-DF2": -1.9, "r²SCAN+rVV10": -1.7, "optB88-vdW": -2.3, "BEEF-vdW": -3.0}, "from 4.51 to 5.26 per nm²": {"rev-vdW-DF2": -2.1, "r²SCAN+rVV10": -2.7, "optB88-vdW": -2.8, "BEEF-vdW": 0.1}}, "note": "An added molecule's energy is a small difference between two layers, which magnifies their errors several times."}, "structure_of_one_layer": {"molecules_per_nm²": 4.51, "cell_Å": [[-7.552, 2.518, 0.0], [-2.518, -5.035, 0.0], [0.0, 0.0, 42.0]], "atoms_Å": ["Cu -6.29 -1.26 1.00 held", "Cu -5.04 0.00 2.78 held", "Cu -3.80 1.25 4.66", "Cu -5.02 -2.53 6.37", "Cu -6.29 1.26 1.00 held", "Cu -7.55 -2.52 2.78 held", "Cu -6.29 -1.27 4.63", "Cu -5.09 -0.04 6.52", "Cu -3.78 -1.26 1.00 held", "Cu -2.52 0.00 2.78 held", "Cu -3.79 -3.79 4.63", "Cu -2.52 -2.50 6.45", "Cu -3.78 1.26 1.00 held", "Cu -5.04 -2.52 2.78 held", "Cu -3.76 -1.25 4.65", "Cu -2.53 -0.01 6.50", "Cu -1.26 -1.26 1.00 held", "Cu 0.00 0.00 2.78 held", "Cu -8.82 -1.27 4.62", "Cu -7.56 0.02 6.33", "Cu -3.78 -3.78 1.00 held", "Cu -2.52 -2.52 2.78 held", "Cu -1.27 -1.23 4.65", "Cu 0.00 -0.04 6.47", "Cu -8.81 -1.26 1.00 held", "Cu -7.55 0.00 2.78 held", "Cu -6.27 1.27 4.65", "Cu -7.51 -2.52 6.51", "O -9.90 -1.30 8.09", "C -8.79 -1.29 8.77", "O -7.77 -1.96 8.44", "C -8.73 -0.36 9.96", "C -7.71 -0.73 11.03", "C -7.52 0.38 12.05", "C -6.61 -0.01 13.22", "C -6.31 1.14 14.18", "C -5.41 0.74 15.34", "C -5.09 1.89 16.29", "C -4.21 1.47 17.47", "C -3.84 2.62 18.41", "C -2.97 2.17 19.58", "C -2.49 3.34 20.44", "N -1.61 2.86 21.52", "H -9.74 -0.25 10.37", "H -8.48 0.64 9.52", "H -8.03 -1.66 11.54", "H -6.74 -0.96 10.54", "H -7.10 1.27 11.54", "H -8.50 0.70 12.45", "H -7.07 -0.85 13.78", "H -5.65 -0.41 12.82", "H -5.83 1.97 13.62", "H -7.26 1.55 14.57", "H -4.46 0.31 14.95", "H -5.90 -0.08 15.91", "H -4.57 2.69 15.73", "H -6.03 2.33 16.67", "H -4.74 0.68 18.05", "H -3.28 0.99 17.09", "H -3.31 3.40 17.83", "H -4.76 3.09 18.80", "H -2.08 1.63 19.20", "H -3.54 1.47 20.21", "H -1.89 4.03 19.81", "H -3.37 3.91 20.80", "H -1.23 3.65 22.05", "H -2.15 2.30 22.19", "O -7.47 -5.07 8.49", "C -6.34 -4.88 9.05", "O -5.21 -4.87 8.45", "C -6.33 -4.65 10.55", "C -5.06 -4.00 11.09", "C -5.08 -3.84 12.61", "C -3.80 -3.24 13.17", "C -3.81 -3.09 14.69", "C -2.53 -2.48 15.26", "C -2.54 -2.35 16.78", "C -1.29 -1.69 17.35", "C -1.30 -1.59 18.88", "C -0.16 -0.75 19.45", "C -0.19 -0.65 20.98", "N 0.75 0.37 21.46", "H -6.50 -5.63 11.03", "H -7.23 -4.04 10.79", "H -4.19 -4.61 10.79", "H -4.92 -3.01 10.61", "H -5.94 -3.21 12.91", "H -5.25 -4.83 13.08", "H -2.93 -3.86 12.87", "H -3.63 -2.24 12.71", "H -4.67 -2.46 14.99", "H -3.97 -4.08 15.15", "H -2.37 -1.48 14.81", "H -1.66 -3.09 14.95", "H -3.43 -1.77 17.09", "H -2.66 -3.36 17.23", "H -0.39 -2.25 17.03", "H -1.18 -0.67 16.92", "H -2.26 -1.14 19.20", "H -1.28 -2.60 19.32", "H -0.21 0.28 19.04", "H 0.82 -1.16 19.14", "H -1.24 -0.46 21.29", "H 0.09 -1.63 21.41", "H 0.31 1.30 21.33", "H 0.89 0.27 22.47"]}, "run_times": ["rev-vdW-DF2 relaxation of a molecule in VASP, with the learned potential PET-MAD-S choosing the steps, 4 runs (40 atoms): 413 to 710 s each on 32 vCPUs (AMD EPYC).", "single points of a molecule in VASP, in rev-vdW-DF2, optB88-vdW, BEEF-vdW (40 atoms): 403 s on 32 vCPUs (AMD EPYC).", "single points of a molecule in VASP, in r²SCAN+rVV10 (40 atoms): 437 s on 32 vCPUs (AMD EPYC).", "rev-vdW-DF2 relaxation of a molecule in VASP, with the learned potential PET-MAD-S choosing the steps (2 atoms): 160 s on 8 vCPUs (AMD EPYC).", "single points of a molecule in VASP, in rev-vdW-DF2, optB88-vdW, BEEF-vdW (2 atoms): 206 s on 8 vCPUs (AMD EPYC).", "single points of a molecule in VASP, in r²SCAN+rVV10 (2 atoms): 183 s on 8 vCPUs (AMD EPYC).", "search over packings with the learned potential PET-MAD-S and D3, 2 runs (102 to 106 atoms): 538 to 733 s each on 32 vCPUs (AMD EPYC, Intel Xeon).", "rev-vdW-DF2 relaxation in VASP, with the learned potential PET-MAD-S choosing the steps, 9 runs (55 to 106 atoms): 1,195 to 6,278 s each on 32 vCPUs (AMD EPYC, Intel Xeon).", "rev-vdW-DF2 relaxation in VASP, with the learned potential PET-MAD-S choosing the steps, 8 runs (16 to 28 atoms): 561 to 1,307 s each on 16 vCPUs (AMD EPYC).", "single points in VASP, in rev-vdW-DF2, optB88-vdW, BEEF-vdW, 5 runs (55 to 106 atoms): 1,006 to 5,281 s each on 32 vCPUs (AMD EPYC, Intel Xeon).", "single points in VASP, in rev-vdW-DF2, optB88-vdW, BEEF-vdW, 5 runs (16 to 28 atoms): 1,413 to 3,176 s each on 16 vCPUs (AMD EPYC, Intel Xeon).", "single points in VASP, in r²SCAN+rVV10, 6 runs (16 to 106 atoms): 1,083 to 3,616 s each on 32 vCPUs (AMD EPYC, Intel Xeon).", "single points in VASP, in rev-vdW-DF2, with spin, 3 runs (55 to 106 atoms): 637 to 1,288 s each on 32 vCPUs (AMD EPYC, Intel Xeon).", "search over packings with the learned potential PET-MAD-S and D3 (55 atoms): 258 s on 16 vCPUs (AMD EPYC)."]}